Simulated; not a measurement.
{"series": "Thermal ALD from Ru(Me-amd)2(CO)2 and Al(CH3)3", "what_changes": "the film or its face", "about": "These values are gathered from the members' own records, and the series may have further members that aren't given here. A pair of members is compared in the methods that have both. The methods disagree on it if two put it in opposite orders, each by more than any stated margin, and it's otherwise too close to tell if one is within that margin. Signs are counted likewise. A percentage is null where the mean size is within the margin. Agreement between methods doesn't show that they're right.", "quantities": [{"quantity": "the lowest temperature at which the precursor by itself goes on depositing its metal, or a carbide, nitride, oxide or phosphide of it, in K", "methods_and_checks": ["Our own mean-field simulations of thermal ALD on one face of the film, every 25 °C from 50 to 650 °C, with rate constants from plane-wave DFT: rev-vdW-DF2's structures and vibrations, and each functional's single points. Doses are 10 Pa of the precursor for 2 s and 100 Pa of each co-reactant for 10 s. optB88-vdW is close kin to rev-vdW-DF2, and RPBE has no dispersion, which can give a molecule a false barrier to landing. The model has only the film's own surface and buries free carbon only where a quantity says so, so it can miss the decomposition that ends a real window. It assumes that by-products never return, so that an uphill cycle can run, that a dose of Si or B limits itself, and that just one layer of a compound film can react in a cycle, and mixes freely. It also assumes that H and a co-reactant's own species don't crowd the precursor's, though in DFT's layers they do. Many windows rest on that, so a note gives rev-vdW-DF2's value with shared crowding where it differs. Each cycle has its own list of steps, whose choice can change a carbon-bearing precursor's growth hundreds of times, and decide whether there is any. A full layer can jam, since a step's products need their whole size in it, which can give a false lack of growth. Growth can be very sensitive to those sizes: making one residue 7% smaller cut one cycle's a hundredfold, and giving fragments that differ only in H their own sizes, in place of one, moved some onsets by over 200 K, in several functionals alike. Growth counts as the film's where it's near its composition, the precursor doesn't go on depositing with its residues, and no one foreign solid stays favoured, with over one atom a nm² of its foreign elements on the face, through all the doses (in unlimited growth, the precursor's) of the last cycle, or of most of the last ones where they swing. One usually is after some dose, so a real film may be impure. Growth doesn't count as self-limited where a longer dose of the precursor, or of a co-reactant with Al or Zn, was found to raise the deposit steeply, to several layers. All four functionals put every checked deposition from a halide, a carbonyl or RuO4 too far uphill, by about half of its enthalpy's mean size, so a lack of growth, or etching, may be false even where they agree. This model missed our pass mark against published processes (70% of each outcome right, and temperatures within 50 K, better than guessing their median and 75% in order). So did an earlier version, whose cases guided its changes. It ran at its own doses, on flat faces, and is fitted to no case, but wasn't built blind to any. Growth counted, self-limited or not, at any temperature that the paper tried, unless one foreign solid stayed favoured. The figures are rev-vdW-DF2's. Its new cases are too few for a pass. Of 6 processes that grew the metal, it grew it in 3, but all of those are just old cases with one more dose. In 6 that grew an oxide or a nitride, it grew no metal, but nothing else either. For 7 precursors, its temperatures of decomposition were a mean 219 K from the published ones (42% of the absolute temperature; +162 K with its sign), or 120 K (23%; +40 K) if their carbon can become graphite, against 85 K for guessing their median. Many of the published ones are only upper bounds, and one is disputed. On the old cases, which are no test of the changes, it grew the metal in 19 of the 24 that did (RPBE in 4, and rev-vdW-DF2 in 2 if every adsorbate crowds every other), and wrongly in 3 of the 11 that didn't. It was off by 78 K (16%; +58 K) in 18 lowest reported temperatures of growth, against 47 K for guessing, and by 267 K (50%; +255 K) in 8 of decomposition, or 126 K (24%; +37 K) with graphite, against 86 K. Temperatures outside 50 to 650 °C count as those ends, and without graphite 9 of the 15 precursors didn't decompose below 650 °C. Most of the processes that grew the metal burn the ligands of Ru, Rh or Ir, and none confirms the model's growth from a chloride, or of a silicide or an aluminide. The model also missed our pass mark on published processes for Co, Cu, Ni, Pt, W and four nitrides, with no silicide or aluminide among them. They were listed beforehand, but the model was then changed after runs on closely related cycles, and a few weren't calculated. In rev-vdW-DF2 it grew the metal in 13 of 15 that did (7 if every adsorbate crowds every other, and 4 in RPBE), though two of those were only a Cu precursor's own decomposition. The count stayed at 13 until more of nitrogen's steps were added, which made it 14, but that came after these results had been seen, so the gain is no test. It grew the metal in just 2 of 12 more that had been set aside as poorer tests. It grew a conducting nitride in 2 of 10 that did, and only from 450 °C. Of 28 that gave an oxide, another nitride or nothing, it wrongly grew the conductor in 11 (4 with that crowding), and nothing in 14. With O₂ or O₃ as the only co-reactant, all 12 processes of Co, Cu, Ni and W really gave oxides, but it gave the metal in 7. It was off by a mean 122 K (23% of the absolute temperature; +89 K with its sign) in 11 lowest reported temperatures of growth, most of all on the nitrides, against 79 K for guessing their median. In 11 temperatures of decomposition, many only bounds and none on Cu or Ni, it was off by 264 K (51%; +264 K), or 135 K (26%; +84 K) with graphite, against 66 K. Those figures count as 650 °C the 2 that didn't grow below that, and the 7 that didn't decompose (1 with graphite)."], "members": [{"member": "Ru(0001)", "note": "No temperature can be given in rev-vdW-DF2, r²SCAN+rVV10, optB88-vdW and RPBE. As the precursor lands, a ligand already lets go of much of its hold on the metal, so its binding includes that, and its first barriers aren't those of the whole molecule. Whether a search finds such a form is partly chance, and can make similar precursors' binding differ by over 2 eV. The precursor's carbon has no sink in the model's main runs, so any that stays shuts the face, and limits the growth by assumption. A lack of deposition by the precursor alone, or a window's upper end, is therefore no sign that it's stable. In the other limit, if its carbon can also become graphite with no barrier, which may be too easy, the precursor alone first goes on depositing at 175 °C in rev-vdW-DF2. Only bare C atoms and chains become graphite, so any other fragments can jam the face, and delay that by over 100 K."}, {"member": "Ru(10-11)", "note": "No temperature can be given in rev-vdW-DF2, r²SCAN+rVV10, optB88-vdW and RPBE. As the precursor lands, a ligand already lets go of much of its hold on the metal, so its binding includes that, and its first barriers aren't those of the whole molecule. Whether a search finds such a form is partly chance, and can make similar precursors' binding differ by over 2 eV. The precursor's carbon has no sink in the model's main runs, so any that stays shuts the face, and limits the growth by assumption. A lack of deposition by the precursor alone, or a window's upper end, is therefore no sign that it's stable. In the other limit, if its carbon can also become graphite with no barrier, which may be too easy, the precursor alone first goes on depositing at 125 °C in rev-vdW-DF2. Only bare C atoms and chains become graphite, so any other fragments can jam the face, and delay that by over 100 K."}, {"member": "Ru(10-15)", "note": "No temperature can be given in rev-vdW-DF2, r²SCAN+rVV10 and optB88-vdW. With shared crowding, 348 K. In the model all sites are alike, and each fragment and top has the best place that was found, so on this face every site can act as the step's edge, and the terraces have no paths of their own. As the precursor lands, a ligand already lets go of much of its hold on the metal, so its binding includes that, and its first barriers aren't those of the whole molecule. Whether a search finds such a form is partly chance, and can make similar precursors' binding differ by over 2 eV. The precursor's carbon has no sink in the model's main runs, so any that stays shuts the face, and limits the growth by assumption. A lack of deposition by the precursor alone, or a window's upper end, is therefore no sign that it's stable. In the other limit, if its carbon can also become graphite with no barrier, which may be too easy, the precursor alone first goes on depositing at 125 °C in rev-vdW-DF2. Only bare C atoms and chains become graphite, so any other fragments can jam the face, and delay that by over 100 K.", "RPBE": 398.0}, {"member": "RuAl(100)", "note": "No temperature can be given in RPBE. Its outcome depends on steps whose tops weren't found. Any metal from the precursor by itself grows at this compound face's rates, though it would soon cover the face, so such growth may be false. As the precursor lands, a ligand already lets go of much of its hold on the metal, so its binding includes that, and its first barriers aren't those of the whole molecule. Whether a search finds such a form is partly chance, and can make similar precursors' binding differ by over 2 eV. The precursor's carbon has no sink in the model's main runs, so any that stays shuts the face, and limits the growth by assumption. A lack of deposition by the precursor alone, or a window's upper end, is therefore no sign that it's stable. In the other limit, if its carbon can also become graphite with no barrier, which may be too easy, the precursor alone first goes on depositing at 400 °C in rev-vdW-DF2. Only bare C atoms and chains become graphite, so any other fragments can jam the face, and delay that by over 100 K.", "rev-vdW-DF2": 673.0, "r²SCAN+rVV10": 723.0, "optB88-vdW": 698.0}, {"member": "RuAl(110)", "note": "No temperature can be given in rev-vdW-DF2, r²SCAN+rVV10, optB88-vdW and RPBE. As the precursor lands, a ligand already lets go of much of its hold on the metal, so its binding includes that, and its first barriers aren't those of the whole molecule. Whether a search finds such a form is partly chance, and can make similar precursors' binding differ by over 2 eV. The precursor's carbon has no sink in the model's main runs, so any that stays shuts the face, and limits the growth by assumption. A lack of deposition by the precursor alone, or a window's upper end, is therefore no sign that it's stable. In the other limit, if its carbon can also become graphite with no barrier, which may be too easy, the precursor alone first goes on depositing at 200 °C in rev-vdW-DF2. Only bare C atoms and chains become graphite, so any other fragments can jam the face, and delay that by over 100 K."}]}, {"quantity": "the lowest temperature at which one dose of the precursor by itself leaves a C atom a nm² in broken ligands, in K", "methods_and_checks": ["Our own mean-field simulations of thermal ALD on one face of the film, every 25 °C from 50 to 650 °C, with rate constants from plane-wave DFT: rev-vdW-DF2's structures and vibrations, and each functional's single points. Doses are 10 Pa of the precursor for 2 s and 100 Pa of each co-reactant for 10 s. optB88-vdW is close kin to rev-vdW-DF2, and RPBE has no dispersion, which can give a molecule a false barrier to landing. The model has only the film's own surface and buries free carbon only where a quantity says so, so it can miss the decomposition that ends a real window. It assumes that by-products never return, so that an uphill cycle can run, that a dose of Si or B limits itself, and that just one layer of a compound film can react in a cycle, and mixes freely. It also assumes that H and a co-reactant's own species don't crowd the precursor's, though in DFT's layers they do. Many windows rest on that, so a note gives rev-vdW-DF2's value with shared crowding where it differs. Each cycle has its own list of steps, whose choice can change a carbon-bearing precursor's growth hundreds of times, and decide whether there is any. A full layer can jam, since a step's products need their whole size in it, which can give a false lack of growth. Growth can be very sensitive to those sizes: making one residue 7% smaller cut one cycle's a hundredfold, and giving fragments that differ only in H their own sizes, in place of one, moved some onsets by over 200 K, in several functionals alike. Growth counts as the film's where it's near its composition, the precursor doesn't go on depositing with its residues, and no one foreign solid stays favoured, with over one atom a nm² of its foreign elements on the face, through all the doses (in unlimited growth, the precursor's) of the last cycle, or of most of the last ones where they swing. One usually is after some dose, so a real film may be impure. Growth doesn't count as self-limited where a longer dose of the precursor, or of a co-reactant with Al or Zn, was found to raise the deposit steeply, to several layers. All four functionals put every checked deposition from a halide, a carbonyl or RuO4 too far uphill, by about half of its enthalpy's mean size, so a lack of growth, or etching, may be false even where they agree. This model missed our pass mark against published processes (70% of each outcome right, and temperatures within 50 K, better than guessing their median and 75% in order). So did an earlier version, whose cases guided its changes. It ran at its own doses, on flat faces, and is fitted to no case, but wasn't built blind to any. Growth counted, self-limited or not, at any temperature that the paper tried, unless one foreign solid stayed favoured. The figures are rev-vdW-DF2's. Its new cases are too few for a pass. Of 6 processes that grew the metal, it grew it in 3, but all of those are just old cases with one more dose. In 6 that grew an oxide or a nitride, it grew no metal, but nothing else either. For 7 precursors, its temperatures of decomposition were a mean 219 K from the published ones (42% of the absolute temperature; +162 K with its sign), or 120 K (23%; +40 K) if their carbon can become graphite, against 85 K for guessing their median. Many of the published ones are only upper bounds, and one is disputed. On the old cases, which are no test of the changes, it grew the metal in 19 of the 24 that did (RPBE in 4, and rev-vdW-DF2 in 2 if every adsorbate crowds every other), and wrongly in 3 of the 11 that didn't. It was off by 78 K (16%; +58 K) in 18 lowest reported temperatures of growth, against 47 K for guessing, and by 267 K (50%; +255 K) in 8 of decomposition, or 126 K (24%; +37 K) with graphite, against 86 K. Temperatures outside 50 to 650 °C count as those ends, and without graphite 9 of the 15 precursors didn't decompose below 650 °C. Most of the processes that grew the metal burn the ligands of Ru, Rh or Ir, and none confirms the model's growth from a chloride, or of a silicide or an aluminide. The model also missed our pass mark on published processes for Co, Cu, Ni, Pt, W and four nitrides, with no silicide or aluminide among them. They were listed beforehand, but the model was then changed after runs on closely related cycles, and a few weren't calculated. In rev-vdW-DF2 it grew the metal in 13 of 15 that did (7 if every adsorbate crowds every other, and 4 in RPBE), though two of those were only a Cu precursor's own decomposition. The count stayed at 13 until more of nitrogen's steps were added, which made it 14, but that came after these results had been seen, so the gain is no test. It grew the metal in just 2 of 12 more that had been set aside as poorer tests. It grew a conducting nitride in 2 of 10 that did, and only from 450 °C. Of 28 that gave an oxide, another nitride or nothing, it wrongly grew the conductor in 11 (4 with that crowding), and nothing in 14. With O₂ or O₃ as the only co-reactant, all 12 processes of Co, Cu, Ni and W really gave oxides, but it gave the metal in 7. It was off by a mean 122 K (23% of the absolute temperature; +89 K with its sign) in 11 lowest reported temperatures of growth, most of all on the nitrides, against 79 K for guessing their median. In 11 temperatures of decomposition, many only bounds and none on Cu or Ni, it was off by 264 K (51%; +264 K), or 135 K (26%; +84 K) with graphite, against 66 K. Those figures count as 650 °C the 2 that didn't grow below that, and the 7 that didn't decompose (1 with graphite)."], "members": [{"member": "Ru(0001)", "note": "Perhaps lower in rev-vdW-DF2, r²SCAN+rVV10, optB88-vdW and RPBE. As the precursor lands, a ligand already lets go of much of its hold on the metal, so its binding includes that, and its first barriers aren't those of the whole molecule. Whether a search finds such a form is partly chance, and can make similar precursors' binding differ by over 2 eV. The precursor's carbon has no sink in the model's main runs, so any that stays shuts the face, and limits the growth by assumption. A lack of deposition by the precursor alone, or a window's upper end, is therefore no sign that it's stable. In the other limit, if its carbon can also become graphite with no barrier, which may be too easy, the precursor alone first goes on depositing at 175 °C in rev-vdW-DF2. Only bare C atoms and chains become graphite, so any other fragments can jam the face, and delay that by over 100 K.", "rev-vdW-DF2": 323.0, "r²SCAN+rVV10": 323.0, "optB88-vdW": 323.0, "RPBE": 323.0}, {"member": "Ru(10-11)", "note": "Perhaps lower in rev-vdW-DF2, r²SCAN+rVV10, optB88-vdW and RPBE. As the precursor lands, a ligand already lets go of much of its hold on the metal, so its binding includes that, and its first barriers aren't those of the whole molecule. Whether a search finds such a form is partly chance, and can make similar precursors' binding differ by over 2 eV. The precursor's carbon has no sink in the model's main runs, so any that stays shuts the face, and limits the growth by assumption. A lack of deposition by the precursor alone, or a window's upper end, is therefore no sign that it's stable. In the other limit, if its carbon can also become graphite with no barrier, which may be too easy, the precursor alone first goes on depositing at 125 °C in rev-vdW-DF2. Only bare C atoms and chains become graphite, so any other fragments can jam the face, and delay that by over 100 K.", "rev-vdW-DF2": 323.0, "r²SCAN+rVV10": 323.0, "optB88-vdW": 323.0, "RPBE": 323.0}, {"member": "Ru(10-15)", "note": "Perhaps lower in rev-vdW-DF2, r²SCAN+rVV10, optB88-vdW and RPBE. In the model all sites are alike, and each fragment and top has the best place that was found, so on this face every site can act as the step's edge, and the terraces have no paths of their own. As the precursor lands, a ligand already lets go of much of its hold on the metal, so its binding includes that, and its first barriers aren't those of the whole molecule. Whether a search finds such a form is partly chance, and can make similar precursors' binding differ by over 2 eV. The precursor's carbon has no sink in the model's main runs, so any that stays shuts the face, and limits the growth by assumption. A lack of deposition by the precursor alone, or a window's upper end, is therefore no sign that it's stable. In the other limit, if its carbon can also become graphite with no barrier, which may be too easy, the precursor alone first goes on depositing at 125 °C in rev-vdW-DF2. Only bare C atoms and chains become graphite, so any other fragments can jam the face, and delay that by over 100 K.", "rev-vdW-DF2": 323.0, "r²SCAN+rVV10": 323.0, "optB88-vdW": 323.0, "RPBE": 323.0}, {"member": "RuAl(100)", "note": "None up to 923 K in RPBE. Its outcome depends on steps whose tops weren't found. Any metal from the precursor by itself grows at this compound face's rates, though it would soon cover the face, so such growth may be false. As the precursor lands, a ligand already lets go of much of its hold on the metal, so its binding includes that, and its first barriers aren't those of the whole molecule. Whether a search finds such a form is partly chance, and can make similar precursors' binding differ by over 2 eV. The precursor's carbon has no sink in the model's main runs, so any that stays shuts the face, and limits the growth by assumption. A lack of deposition by the precursor alone, or a window's upper end, is therefore no sign that it's stable. In the other limit, if its carbon can also become graphite with no barrier, which may be too easy, the precursor alone first goes on depositing at 400 °C in rev-vdW-DF2. Only bare C atoms and chains become graphite, so any other fragments can jam the face, and delay that by over 100 K.", "rev-vdW-DF2": 523.0, "r²SCAN+rVV10": 573.0, "optB88-vdW": 548.0}, {"member": "RuAl(110)", "note": "Perhaps lower in rev-vdW-DF2, r²SCAN+rVV10, optB88-vdW and RPBE. As the precursor lands, a ligand already lets go of much of its hold on the metal, so its binding includes that, and its first barriers aren't those of the whole molecule. Whether a search finds such a form is partly chance, and can make similar precursors' binding differ by over 2 eV. The precursor's carbon has no sink in the model's main runs, so any that stays shuts the face, and limits the growth by assumption. A lack of deposition by the precursor alone, or a window's upper end, is therefore no sign that it's stable. In the other limit, if its carbon can also become graphite with no barrier, which may be too easy, the precursor alone first goes on depositing at 200 °C in rev-vdW-DF2. Only bare C atoms and chains become graphite, so any other fragments can jam the face, and delay that by over 100 K.", "rev-vdW-DF2": 323.0, "r²SCAN+rVV10": 323.0, "optB88-vdW": 323.0, "RPBE": 323.0}], "agreement": {"margin": 25.0, "all methods but RPBE": {"on_each_member's_sign": {"agree": 5, "disagree": 0}, "on_each_pair's_order": {"agree": 4, "disagree": 0, "too_close_to_tell": 6}}, "all methods": {"on_each_member's_sign": {"agree": 5, "disagree": 0}, "on_each_pair's_order": {"agree": 4, "disagree": 0, "too_close_to_tell": 6}}, "r²SCAN+rVV10 against rev-vdW-DF2": {"on_each_member's_sign": {"agree": 5, "disagree": 0}, "on_each_pair's_order": {"agree": 4, "disagree": 0, "too_close_to_tell": 6}, "mean_difference": 10.0, "mean_absolute_difference_as_percent_of_the_mean_size": 2.8, "mean_absolute_difference_in_changes_between_members_as_percent_of_their_mean_size": 25.0}, "optB88-vdW against rev-vdW-DF2": {"on_each_member's_sign": {"agree": 5, "disagree": 0}, "on_each_pair's_order": {"agree": 4, "disagree": 0, "too_close_to_tell": 6}, "mean_difference": 5.0, "mean_absolute_difference_as_percent_of_the_mean_size": 1.4, "mean_absolute_difference_in_changes_between_members_as_percent_of_their_mean_size": 12.5}, "RPBE against rev-vdW-DF2": {"on_each_member's_sign": {"agree": 4, "disagree": 0}, "on_each_pair's_order": {"agree": 0, "disagree": 0, "too_close_to_tell": 6}, "mean_difference": 0.0, "mean_absolute_difference_as_percent_of_the_mean_size": 0.0, "mean_absolute_difference_in_changes_between_members_as_percent_of_their_mean_size": null}}}, {"quantity": "the lowest temperature at which the precursor by itself goes on depositing if its carbon can also become graphite with no barrier, in K", "methods_and_checks": ["Our own mean-field simulations of thermal ALD on one face of the film, every 25 °C from 50 to 650 °C, with rate constants from plane-wave DFT: rev-vdW-DF2's structures and vibrations, and each functional's single points. Doses are 10 Pa of the precursor for 2 s and 100 Pa of each co-reactant for 10 s. optB88-vdW is close kin to rev-vdW-DF2, and RPBE has no dispersion, which can give a molecule a false barrier to landing. The model has only the film's own surface and buries free carbon only where a quantity says so, so it can miss the decomposition that ends a real window. It assumes that by-products never return, so that an uphill cycle can run, that a dose of Si or B limits itself, and that just one layer of a compound film can react in a cycle, and mixes freely. It also assumes that H and a co-reactant's own species don't crowd the precursor's, though in DFT's layers they do. Many windows rest on that, so a note gives rev-vdW-DF2's value with shared crowding where it differs. Each cycle has its own list of steps, whose choice can change a carbon-bearing precursor's growth hundreds of times, and decide whether there is any. A full layer can jam, since a step's products need their whole size in it, which can give a false lack of growth. Growth can be very sensitive to those sizes: making one residue 7% smaller cut one cycle's a hundredfold, and giving fragments that differ only in H their own sizes, in place of one, moved some onsets by over 200 K, in several functionals alike. Growth counts as the film's where it's near its composition, the precursor doesn't go on depositing with its residues, and no one foreign solid stays favoured, with over one atom a nm² of its foreign elements on the face, through all the doses (in unlimited growth, the precursor's) of the last cycle, or of most of the last ones where they swing. One usually is after some dose, so a real film may be impure. Growth doesn't count as self-limited where a longer dose of the precursor, or of a co-reactant with Al or Zn, was found to raise the deposit steeply, to several layers. All four functionals put every checked deposition from a halide, a carbonyl or RuO4 too far uphill, by about half of its enthalpy's mean size, so a lack of growth, or etching, may be false even where they agree. This model missed our pass mark against published processes (70% of each outcome right, and temperatures within 50 K, better than guessing their median and 75% in order). So did an earlier version, whose cases guided its changes. It ran at its own doses, on flat faces, and is fitted to no case, but wasn't built blind to any. Growth counted, self-limited or not, at any temperature that the paper tried, unless one foreign solid stayed favoured. The figures are rev-vdW-DF2's. Its new cases are too few for a pass. Of 6 processes that grew the metal, it grew it in 3, but all of those are just old cases with one more dose. In 6 that grew an oxide or a nitride, it grew no metal, but nothing else either. For 7 precursors, its temperatures of decomposition were a mean 219 K from the published ones (42% of the absolute temperature; +162 K with its sign), or 120 K (23%; +40 K) if their carbon can become graphite, against 85 K for guessing their median. Many of the published ones are only upper bounds, and one is disputed. On the old cases, which are no test of the changes, it grew the metal in 19 of the 24 that did (RPBE in 4, and rev-vdW-DF2 in 2 if every adsorbate crowds every other), and wrongly in 3 of the 11 that didn't. It was off by 78 K (16%; +58 K) in 18 lowest reported temperatures of growth, against 47 K for guessing, and by 267 K (50%; +255 K) in 8 of decomposition, or 126 K (24%; +37 K) with graphite, against 86 K. Temperatures outside 50 to 650 °C count as those ends, and without graphite 9 of the 15 precursors didn't decompose below 650 °C. Most of the processes that grew the metal burn the ligands of Ru, Rh or Ir, and none confirms the model's growth from a chloride, or of a silicide or an aluminide. The model also missed our pass mark on published processes for Co, Cu, Ni, Pt, W and four nitrides, with no silicide or aluminide among them. They were listed beforehand, but the model was then changed after runs on closely related cycles, and a few weren't calculated. In rev-vdW-DF2 it grew the metal in 13 of 15 that did (7 if every adsorbate crowds every other, and 4 in RPBE), though two of those were only a Cu precursor's own decomposition. The count stayed at 13 until more of nitrogen's steps were added, which made it 14, but that came after these results had been seen, so the gain is no test. It grew the metal in just 2 of 12 more that had been set aside as poorer tests. It grew a conducting nitride in 2 of 10 that did, and only from 450 °C. Of 28 that gave an oxide, another nitride or nothing, it wrongly grew the conductor in 11 (4 with that crowding), and nothing in 14. With O₂ or O₃ as the only co-reactant, all 12 processes of Co, Cu, Ni and W really gave oxides, but it gave the metal in 7. It was off by a mean 122 K (23% of the absolute temperature; +89 K with its sign) in 11 lowest reported temperatures of growth, most of all on the nitrides, against 79 K for guessing their median. In 11 temperatures of decomposition, many only bounds and none on Cu or Ni, it was off by 264 K (51%; +264 K), or 135 K (26%; +84 K) with graphite, against 66 K. Those figures count as 650 °C the 2 that didn't grow below that, and the 7 that didn't decompose (1 with graphite)."], "members": [{"member": "Ru(0001)", "note": "No temperature can be given in RPBE. As the precursor lands, a ligand already lets go of much of its hold on the metal, so its binding includes that, and its first barriers aren't those of the whole molecule. Whether a search finds such a form is partly chance, and can make similar precursors' binding differ by over 2 eV. The precursor's carbon has no sink in the model's main runs, so any that stays shuts the face, and limits the growth by assumption. A lack of deposition by the precursor alone, or a window's upper end, is therefore no sign that it's stable. In the other limit, if its carbon can also become graphite with no barrier, which may be too easy, the precursor alone first goes on depositing at 175 °C in rev-vdW-DF2. Only bare C atoms and chains become graphite, so any other fragments can jam the face, and delay that by over 100 K.", "rev-vdW-DF2": 448.0, "r²SCAN+rVV10": 473.0, "optB88-vdW": 448.0}, {"member": "Ru(10-11)", "note": "No temperature can be given in RPBE. With shared crowding, 423 K. As the precursor lands, a ligand already lets go of much of its hold on the metal, so its binding includes that, and its first barriers aren't those of the whole molecule. Whether a search finds such a form is partly chance, and can make similar precursors' binding differ by over 2 eV. The precursor's carbon has no sink in the model's main runs, so any that stays shuts the face, and limits the growth by assumption. A lack of deposition by the precursor alone, or a window's upper end, is therefore no sign that it's stable. In the other limit, if its carbon can also become graphite with no barrier, which may be too easy, the precursor alone first goes on depositing at 125 °C in rev-vdW-DF2. Only bare C atoms and chains become graphite, so any other fragments can jam the face, and delay that by over 100 K.", "rev-vdW-DF2": 398.0, "r²SCAN+rVV10": 448.0, "optB88-vdW": 398.0}, {"member": "Ru(10-15)", "note": "With shared crowding, 348 K. In the model all sites are alike, and each fragment and top has the best place that was found, so on this face every site can act as the step's edge, and the terraces have no paths of their own. As the precursor lands, a ligand already lets go of much of its hold on the metal, so its binding includes that, and its first barriers aren't those of the whole molecule. Whether a search finds such a form is partly chance, and can make similar precursors' binding differ by over 2 eV. The precursor's carbon has no sink in the model's main runs, so any that stays shuts the face, and limits the growth by assumption. A lack of deposition by the precursor alone, or a window's upper end, is therefore no sign that it's stable. In the other limit, if its carbon can also become graphite with no barrier, which may be too easy, the precursor alone first goes on depositing at 125 °C in rev-vdW-DF2. Only bare C atoms and chains become graphite, so any other fragments can jam the face, and delay that by over 100 K.", "rev-vdW-DF2": 398.0, "r²SCAN+rVV10": 423.0, "optB88-vdW": 448.0, "RPBE": 398.0}, {"member": "RuAl(100)", "note": "No temperature can be given in RPBE. Its outcome depends on steps whose tops weren't found. Any metal from the precursor by itself grows at this compound face's rates, though it would soon cover the face, so such growth may be false. As the precursor lands, a ligand already lets go of much of its hold on the metal, so its binding includes that, and its first barriers aren't those of the whole molecule. Whether a search finds such a form is partly chance, and can make similar precursors' binding differ by over 2 eV. The precursor's carbon has no sink in the model's main runs, so any that stays shuts the face, and limits the growth by assumption. A lack of deposition by the precursor alone, or a window's upper end, is therefore no sign that it's stable. In the other limit, if its carbon can also become graphite with no barrier, which may be too easy, the precursor alone first goes on depositing at 400 °C in rev-vdW-DF2. Only bare C atoms and chains become graphite, so any other fragments can jam the face, and delay that by over 100 K.", "rev-vdW-DF2": 673.0, "r²SCAN+rVV10": 723.0, "optB88-vdW": 698.0}, {"member": "RuAl(110)", "note": "No temperature can be given in RPBE. As the precursor lands, a ligand already lets go of much of its hold on the metal, so its binding includes that, and its first barriers aren't those of the whole molecule. Whether a search finds such a form is partly chance, and can make similar precursors' binding differ by over 2 eV. The precursor's carbon has no sink in the model's main runs, so any that stays shuts the face, and limits the growth by assumption. A lack of deposition by the precursor alone, or a window's upper end, is therefore no sign that it's stable. In the other limit, if its carbon can also become graphite with no barrier, which may be too easy, the precursor alone first goes on depositing at 200 °C in rev-vdW-DF2. Only bare C atoms and chains become graphite, so any other fragments can jam the face, and delay that by over 100 K.", "rev-vdW-DF2": 473.0, "r²SCAN+rVV10": 498.0, "optB88-vdW": 473.0}], "agreement": {"margin": 25.0, "all methods but RPBE": {"on_each_member's_sign": {"agree": 5, "disagree": 0}, "on_each_pair's_order": {"agree": 5, "disagree": 0, "too_close_to_tell": 5}}, "all methods": {"on_each_member's_sign": {"agree": 5, "disagree": 0}, "on_each_pair's_order": {"agree": 5, "disagree": 0, "too_close_to_tell": 5}}, "r²SCAN+rVV10 against rev-vdW-DF2": {"on_each_member's_sign": {"agree": 5, "disagree": 0}, "on_each_pair's_order": {"agree": 7, "disagree": 0, "too_close_to_tell": 3}, "mean_difference": 35.0, "mean_absolute_difference_as_percent_of_the_mean_size": 7.3, "mean_absolute_difference_in_changes_between_members_as_percent_of_their_mean_size": 12.0}, "optB88-vdW against rev-vdW-DF2": {"on_each_member's_sign": {"agree": 5, "disagree": 0}, "on_each_pair's_order": {"agree": 6, "disagree": 0, "too_close_to_tell": 4}, "mean_difference": 15.0, "mean_absolute_difference_as_percent_of_the_mean_size": 3.1, "mean_absolute_difference_in_changes_between_members_as_percent_of_their_mean_size": 20.0}}}, {"quantity": "the width of the film's window of self-limited growth up to 400 °C, in K (25 for each temperature in it)", "methods_and_checks": ["Our own mean-field simulations of thermal ALD on one face of the film, every 25 °C from 50 to 650 °C, with rate constants from plane-wave DFT: rev-vdW-DF2's structures and vibrations, and each functional's single points. Doses are 10 Pa of the precursor for 2 s and 100 Pa of each co-reactant for 10 s. optB88-vdW is close kin to rev-vdW-DF2, and RPBE has no dispersion, which can give a molecule a false barrier to landing. The model has only the film's own surface and buries free carbon only where a quantity says so, so it can miss the decomposition that ends a real window. It assumes that by-products never return, so that an uphill cycle can run, that a dose of Si or B limits itself, and that just one layer of a compound film can react in a cycle, and mixes freely. It also assumes that H and a co-reactant's own species don't crowd the precursor's, though in DFT's layers they do. Many windows rest on that, so a note gives rev-vdW-DF2's value with shared crowding where it differs. Each cycle has its own list of steps, whose choice can change a carbon-bearing precursor's growth hundreds of times, and decide whether there is any. A full layer can jam, since a step's products need their whole size in it, which can give a false lack of growth. Growth can be very sensitive to those sizes: making one residue 7% smaller cut one cycle's a hundredfold, and giving fragments that differ only in H their own sizes, in place of one, moved some onsets by over 200 K, in several functionals alike. Growth counts as the film's where it's near its composition, the precursor doesn't go on depositing with its residues, and no one foreign solid stays favoured, with over one atom a nm² of its foreign elements on the face, through all the doses (in unlimited growth, the precursor's) of the last cycle, or of most of the last ones where they swing. One usually is after some dose, so a real film may be impure. Growth doesn't count as self-limited where a longer dose of the precursor, or of a co-reactant with Al or Zn, was found to raise the deposit steeply, to several layers. All four functionals put every checked deposition from a halide, a carbonyl or RuO4 too far uphill, by about half of its enthalpy's mean size, so a lack of growth, or etching, may be false even where they agree. This model missed our pass mark against published processes (70% of each outcome right, and temperatures within 50 K, better than guessing their median and 75% in order). So did an earlier version, whose cases guided its changes. It ran at its own doses, on flat faces, and is fitted to no case, but wasn't built blind to any. Growth counted, self-limited or not, at any temperature that the paper tried, unless one foreign solid stayed favoured. The figures are rev-vdW-DF2's. Its new cases are too few for a pass. Of 6 processes that grew the metal, it grew it in 3, but all of those are just old cases with one more dose. In 6 that grew an oxide or a nitride, it grew no metal, but nothing else either. For 7 precursors, its temperatures of decomposition were a mean 219 K from the published ones (42% of the absolute temperature; +162 K with its sign), or 120 K (23%; +40 K) if their carbon can become graphite, against 85 K for guessing their median. Many of the published ones are only upper bounds, and one is disputed. On the old cases, which are no test of the changes, it grew the metal in 19 of the 24 that did (RPBE in 4, and rev-vdW-DF2 in 2 if every adsorbate crowds every other), and wrongly in 3 of the 11 that didn't. It was off by 78 K (16%; +58 K) in 18 lowest reported temperatures of growth, against 47 K for guessing, and by 267 K (50%; +255 K) in 8 of decomposition, or 126 K (24%; +37 K) with graphite, against 86 K. Temperatures outside 50 to 650 °C count as those ends, and without graphite 9 of the 15 precursors didn't decompose below 650 °C. Most of the processes that grew the metal burn the ligands of Ru, Rh or Ir, and none confirms the model's growth from a chloride, or of a silicide or an aluminide. The model also missed our pass mark on published processes for Co, Cu, Ni, Pt, W and four nitrides, with no silicide or aluminide among them. They were listed beforehand, but the model was then changed after runs on closely related cycles, and a few weren't calculated. In rev-vdW-DF2 it grew the metal in 13 of 15 that did (7 if every adsorbate crowds every other, and 4 in RPBE), though two of those were only a Cu precursor's own decomposition. The count stayed at 13 until more of nitrogen's steps were added, which made it 14, but that came after these results had been seen, so the gain is no test. It grew the metal in just 2 of 12 more that had been set aside as poorer tests. It grew a conducting nitride in 2 of 10 that did, and only from 450 °C. Of 28 that gave an oxide, another nitride or nothing, it wrongly grew the conductor in 11 (4 with that crowding), and nothing in 14. With O₂ or O₃ as the only co-reactant, all 12 processes of Co, Cu, Ni and W really gave oxides, but it gave the metal in 7. It was off by a mean 122 K (23% of the absolute temperature; +89 K with its sign) in 11 lowest reported temperatures of growth, most of all on the nitrides, against 79 K for guessing their median. In 11 temperatures of decomposition, many only bounds and none on Cu or Ni, it was off by 264 K (51%; +264 K), or 135 K (26%; +84 K) with graphite, against 66 K. Those figures count as 650 °C the 2 that didn't grow below that, and the 7 that didn't decompose (1 with graphite)."], "members": [{"member": "Ru(0001)", "note": "As the precursor lands, a ligand already lets go of much of its hold on the metal, so its binding includes that, and its first barriers aren't those of the whole molecule. Whether a search finds such a form is partly chance, and can make similar precursors' binding differ by over 2 eV. The precursor's carbon has no sink in the model's main runs, so any that stays shuts the face, and limits the growth by assumption. A lack of deposition by the precursor alone, or a window's upper end, is therefore no sign that it's stable. In the other limit, if its carbon can also become graphite with no barrier, which may be too easy, the precursor alone first goes on depositing at 175 °C in rev-vdW-DF2. Only bare C atoms and chains become graphite, so any other fragments can jam the face, and delay that by over 100 K.", "rev-vdW-DF2": 0.0, "r²SCAN+rVV10": 0.0, "optB88-vdW": 0.0, "RPBE": 0.0}, {"member": "Ru(10-11)", "note": "As the precursor lands, a ligand already lets go of much of its hold on the metal, so its binding includes that, and its first barriers aren't those of the whole molecule. Whether a search finds such a form is partly chance, and can make similar precursors' binding differ by over 2 eV. The precursor's carbon has no sink in the model's main runs, so any that stays shuts the face, and limits the growth by assumption. A lack of deposition by the precursor alone, or a window's upper end, is therefore no sign that it's stable. In the other limit, if its carbon can also become graphite with no barrier, which may be too easy, the precursor alone first goes on depositing at 125 °C in rev-vdW-DF2. Only bare C atoms and chains become graphite, so any other fragments can jam the face, and delay that by over 100 K.", "rev-vdW-DF2": 0.0, "r²SCAN+rVV10": 0.0, "optB88-vdW": 0.0, "RPBE": 0.0}, {"member": "Ru(10-15)", "note": "In the model all sites are alike, and each fragment and top has the best place that was found, so on this face every site can act as the step's edge, and the terraces have no paths of their own. As the precursor lands, a ligand already lets go of much of its hold on the metal, so its binding includes that, and its first barriers aren't those of the whole molecule. Whether a search finds such a form is partly chance, and can make similar precursors' binding differ by over 2 eV. The precursor's carbon has no sink in the model's main runs, so any that stays shuts the face, and limits the growth by assumption. A lack of deposition by the precursor alone, or a window's upper end, is therefore no sign that it's stable. In the other limit, if its carbon can also become graphite with no barrier, which may be too easy, the precursor alone first goes on depositing at 125 °C in rev-vdW-DF2. Only bare C atoms and chains become graphite, so any other fragments can jam the face, and delay that by over 100 K.", "rev-vdW-DF2": 0.0, "r²SCAN+rVV10": 0.0, "optB88-vdW": 0.0, "RPBE": 0.0}, {"member": "RuAl(100)", "note": "Its outcome depends on steps whose tops weren't found. Any metal from the precursor by itself grows at this compound face's rates, though it would soon cover the face, so such growth may be false. As the precursor lands, a ligand already lets go of much of its hold on the metal, so its binding includes that, and its first barriers aren't those of the whole molecule. Whether a search finds such a form is partly chance, and can make similar precursors' binding differ by over 2 eV. The precursor's carbon has no sink in the model's main runs, so any that stays shuts the face, and limits the growth by assumption. A lack of deposition by the precursor alone, or a window's upper end, is therefore no sign that it's stable. In the other limit, if its carbon can also become graphite with no barrier, which may be too easy, the precursor alone first goes on depositing at 400 °C in rev-vdW-DF2. Only bare C atoms and chains become graphite, so any other fragments can jam the face, and delay that by over 100 K.", "rev-vdW-DF2": 0.0, "r²SCAN+rVV10": 0.0, "optB88-vdW": 0.0, "RPBE": 0.0}, {"member": "RuAl(110)", "note": "As the precursor lands, a ligand already lets go of much of its hold on the metal, so its binding includes that, and its first barriers aren't those of the whole molecule. Whether a search finds such a form is partly chance, and can make similar precursors' binding differ by over 2 eV. The precursor's carbon has no sink in the model's main runs, so any that stays shuts the face, and limits the growth by assumption. A lack of deposition by the precursor alone, or a window's upper end, is therefore no sign that it's stable. In the other limit, if its carbon can also become graphite with no barrier, which may be too easy, the precursor alone first goes on depositing at 200 °C in rev-vdW-DF2. Only bare C atoms and chains become graphite, so any other fragments can jam the face, and delay that by over 100 K.", "rev-vdW-DF2": 0.0, "r²SCAN+rVV10": 0.0, "optB88-vdW": 0.0, "RPBE": 0.0}], "agreement": {"margin": 25.0, "all methods but RPBE": {"on_each_member's_sign": {"agree": 0, "disagree": 0, "too_close_to_tell": 5}, "on_each_pair's_order": {"agree": 0, "disagree": 0, "too_close_to_tell": 10}}, "all methods": {"on_each_member's_sign": {"agree": 0, "disagree": 0, "too_close_to_tell": 5}, "on_each_pair's_order": {"agree": 0, "disagree": 0, "too_close_to_tell": 10}}, "r²SCAN+rVV10 against rev-vdW-DF2": {"on_each_member's_sign": {"agree": 0, "disagree": 0, "too_close_to_tell": 5}, "on_each_pair's_order": {"agree": 0, "disagree": 0, "too_close_to_tell": 10}, "mean_difference": 0.0, "mean_absolute_difference_as_percent_of_the_mean_size": null, "mean_absolute_difference_in_changes_between_members_as_percent_of_their_mean_size": null}, "optB88-vdW against rev-vdW-DF2": {"on_each_member's_sign": {"agree": 0, "disagree": 0, "too_close_to_tell": 5}, "on_each_pair's_order": {"agree": 0, "disagree": 0, "too_close_to_tell": 10}, "mean_difference": 0.0, "mean_absolute_difference_as_percent_of_the_mean_size": null, "mean_absolute_difference_in_changes_between_members_as_percent_of_their_mean_size": null}, "RPBE against rev-vdW-DF2": {"on_each_member's_sign": {"agree": 0, "disagree": 0, "too_close_to_tell": 5}, "on_each_pair's_order": {"agree": 0, "disagree": 0, "too_close_to_tell": 10}, "mean_difference": 0.0, "mean_absolute_difference_as_percent_of_the_mean_size": null, "mean_absolute_difference_in_changes_between_members_as_percent_of_their_mean_size": null}}}]}